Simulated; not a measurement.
{"formula": "AlAsS4", "space_group": "I222", "property": "Bader charges", "method": {"name": "r²SCAN+rVV10, with Bader's analysis of the density", "program": "our DFT code", "known_error": "In our tests on over 100 crystals, our DFT code's and VASP's mean charges of an element differed by 0.01 e in the median, and by about 0.3 e at most, in perchlorates, where our DFT code's match a calculation with all the electrons."}, "notes": ["A Bader charge is not an oxidation state: in a salt it's usually smaller, and in an alloy it also counts how the atoms share the space.", "Our own script averages the atoms' charges, and gives any maximum of the density on a bond between two like atoms of a non-metal or metalloid to those atoms.", "The remaining notes are on the crystal's structure and ground state.", "The gap in r²SCAN+rVV10 is typically 20 to 30% too narrow, by our tests."], "caution": "The crystal's structure or ground state is in some doubt; see the notes after the results.", "structure": {"cell": {"a": 5.825, "b": 5.914, "c": 8.911}, "sites": [["Al", "2a", 0, 0, 0], ["As", "2b", 0.5, 0, 0], ["S", "8k", 0.2383, 0.2923, 0.3714]], "relaxed_in": "r²SCAN+rVV10", "starting_structure": "a guess, made by putting other elements into another crystal's structure, and relaxing or resizing it with learned potentials"}, "values": {"mean_charges_e": {"Al": 2.35, "As": 1.19, "S": -0.89}, "mean_basin_volumes_Å3": {"Al": 5.3, "As": 14.1, "S": 33.5}}, "ground_state": {"method": "r²SCAN+rVV10", "program": "our DFT code", "energy_above_hull_meV_per_atom": 101, "magnetic_order": "none"}, "notes_on_the_results": {"notes": ["The remaining notes are on the crystal's structure and ground state.", "Another structure of this formula, one built by analogy with a form of AlPS₄, in space group P-42c, lies 14 meV per atom below the crystal."]}, "run_times": {"this_property": ["Our DFT code, r²SCAN+rVV10 single point with Bader charges (6 atoms, 245 k-points): 17 s on 4 vCPUs (AMD EPYC)."]}}